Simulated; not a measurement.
{"material": "amorphous Si₁₃Ge₁₀Sb₁₀Te₃₄.₈S₃₂.₂", "family": "chalcogenide glasses", "design": {"Ge": 10, "As": 0, "Sb": 10, "Si": 13, "Ga": 0, "chalcogens": {"Te": 52, "S": 48}}, "nominal_atomic_percent": {"Si": 13, "Ge": 10, "Sb": 10, "Te": 34.84, "S": 32.16}, "method": "One small cell of this glass, which a learned potential quenched from the melt. r²SCAN-D3 in the DFT code relaxed the atoms without spin, in a cell whose volume the potential had set, and HSE06 was run on the result. A gap lies between a cell's highest filled and lowest empty levels at Γ. The gap without tail states leaves about four orbitals per hundred atoms out of each band. The formation energy is from the elements' crystals, with no correction. The quench is many orders of magnitude faster than any real melt's, and the glass has no hydrogen or pores, so a deposited film may be denser or lighter. This composition may crystallise or unmix when it is really melted. In tests r²SCAN-D3 lowered the potential's resting cells by 20 to 75 meV/atom, so the potential's structures are approximate.", "check_against_measurements": "None of these values has been checked against measurements.", "atoms_in_the_cell": {"Ge": 8, "S": 26, "Sb": 8, "Si": 10, "Te": 28}, "shows_crystalline_order": false, "formation_energy_ev_per_atom": -0.228, "r2scan_gap_ev": 0.699, "r2scan_gap_without_tail_states_ev": 1.495, "hse06_gap_ev": 0.989, "hse06_gap_without_tail_states_ev": 1.896, "relaxation": {"converged": true, "steps": 23, "energy_change_ev": -2.045, "largest_force_left_ev_per_angstrom": 0.049}, "structure_from_the_learned_potential": {"cubic_cell_side_angstrom": 13.804, "positions_angstrom": {"Ge": [[7.542, 2.047, 13.363], [9.599, 8.815, 2.132], [9.517, 11.619, 4.242], [4.698, 7.491, 8.623], [5.883, 3.107, 5.986], [1.761, 1.554, 12.654], [13.636, 4.053, 12.712], [7.231, 11.812, 1.071]], "S": [[13.801, 9.448, 0.087], [2.807, 6.669, 9.539], [7.284, 8.953, 6.932], [8.582, 7.811, 10.106], [10.096, 4.432, 3.767], [0.145, 7.095, 7.149], [0.614, 12.273, 3.874], [6.924, 1.484, 1.657], [13.244, 5.505, 0.543], [7.464, 6.377, 4.692], [5.721, 1.054, 4.77], [2.044, 3.757, 12.336], [3.688, 7.909, 6.639], [2.243, 4.666, 6.641], [10.49, 7.488, 13.181], [9.834, 6.419, 6.89], [13.59, 5.329, 4.052], [9.074, 0.024, 4.064], [4.364, 3.846, 2.451], [5.396, 9.329, 9.722], [8.406, 11.175, 9.398], [10.247, 10.803, 6.232], [1.796, 10.025, 10.891], [7.067, 12.312, 6.536], [10.739, 7.85, 3.944], [5.565, 3.085, 12.929]], "Sb": [[12.884, 7.357, 12.639], [10.183, 3.106, 10.63], [13.434, 11.189, 11.005], [4.164, 7.124, 1.651], [1.976, 2.993, 2.536], [13.463, 0.294, 5.217], [9.822, 9.325, 11.653], [2.983, 12.823, 4.191]], "Si": [[0.234, 5.195, 6.163], [7.444, 9.266, 9.069], [1.892, 9.409, 12.927], [7.751, 6.868, 6.756], [5.069, 2.392, 1.079], [12.061, 3.845, 4.39], [9.61, 6.278, 4.753], [8.965, 11.957, 7.475], [7.535, 0.337, 5.515], [2.204, 6.626, 7.491]], "Te": [[3.54, 9.789, 2.494], [6.82, 7.315, 0.635], [12.111, 8.979, 9.884], [7.453, 10.244, 3.367], [6.44, 5.543, 8.446], [13.424, 12.293, 8.31], [12.946, 1.504, 13.366], [6.218, 1.024, 9.6], [2.211, 1.677, 5.109], [12.446, 1.781, 3.003], [11.337, 11.017, 2.452], [10.402, 0.196, 7.899], [9.583, 3.636, 13.316], [9.772, 12.348, 0.305], [8.149, 13.728, 11.992], [12.365, 3.408, 6.857], [4.646, 13.153, 11.271], [3.092, 0.714, 1.071], [11.977, 0.91, 10.778], [2.137, 0.165, 10.487], [6.841, 9.704, 13.089], [4.309, 2.348, 8.113], [3.502, 11.972, 6.882], [8.325, 2.167, 7.071], [12.416, 4.858, 10.513], [2.963, 7.125, 12.929], [3.509, 11.111, 0.082], [1.315, 10.39, 7.253]]}}, "structure_relaxed_by_dft": {"cubic_cell_side_angstrom": 13.804, "positions_angstrom": {"Ge": [[7.998, 2.368, 13.674], [9.437, 8.869, 2.309], [9.431, 11.651, 4.569], [4.592, 7.386, 8.642], [5.179, 2.83, 5.908], [2.145, 1.409, 12.458], [0.107, 3.855, 12.535], [7.194, 11.87, 1.301]], "S": [[0.001, 9.197, 13.665], [2.775, 6.403, 9.536], [7.339, 8.826, 7.106], [8.407, 7.767, 10.397], [9.879, 4.353, 3.848], [0.051, 6.923, 7.228], [0.707, 12.457, 3.067], [7.24, 1.954, 1.95], [13.463, 5.38, 0.244], [7.338, 6.387, 4.829], [5.575, 0.751, 4.632], [2.336, 3.632, 12.146], [3.585, 7.779, 6.662], [2.129, 4.566, 6.535], [10.653, 7.453, 13.15], [9.765, 6.135, 6.996], [13.344, 5.293, 4.133], [9.169, 0.074, 4.519], [4.372, 4.06, 2.459], [5.222, 9.244, 9.73], [8.155, 11.11, 9.654], [10.128, 10.925, 6.588], [1.615, 9.629, 10.512], [6.967, 12.494, 6.86], [10.567, 7.841, 4.108], [6.161, 3.617, 13.112]], "Sb": [[12.934, 7.251, 12.271], [10.323, 2.877, 10.902], [13.434, 11.107, 10.717], [4.029, 7.468, 1.707], [2.161, 2.936, 2.172], [13.499, 0.206, 4.668], [9.802, 9.338, 11.783], [3.047, 12.809, 3.765]], "Si": [[0.083, 5.045, 6.186], [7.319, 9.158, 9.225], [1.838, 9.383, 12.614], [7.722, 6.739, 6.911], [5.478, 2.81, 1.138], [11.852, 3.757, 4.38], [9.481, 6.22, 4.852], [8.825, 12.071, 7.84], [7.383, 0.403, 5.64], [2.127, 6.474, 7.508]], "Te": [[3.79, 10.26, 2.043], [6.853, 7.414, 1.06], [11.808, 9.074, 9.708], [7.398, 10.358, 3.599], [6.295, 5.444, 8.511], [13.672, 12.521, 8.289], [13.47, 1.35, 13.257], [6.363, 1.402, 9.479], [2.211, 1.668, 4.774], [12.195, 1.853, 2.801], [11.269, 11.108, 2.827], [9.987, 0.437, 8.409], [10.227, 3.66, 13.618], [9.836, 12.527, 0.774], [8.294, 0.238, 12.265], [12.301, 3.181, 6.803], [5.409, 13.559, 11.598], [3.764, 0.904, 0.784], [11.767, 0.409, 10.626], [2.606, 13.405, 10.722], [6.893, 9.698, 13.396], [3.984, 2.054, 8.262], [3.234, 11.558, 6.284], [7.774, 2.6, 6.764], [12.623, 4.457, 10.346], [3.33, 7.36, 12.819], [2.97, 11.481, 13.428], [0.722, 10.581, 6.539]]}}, "run_times": ["a learned potential's quench at 0.5 K/ps in LAMMPS, 4 melts to a run, 4 runs (399 to 401 atoms): 6,942 to 7,009 s each on 4 vCPUs (AMD EPYC).", "a learned potential's quench of 6 small cells in LAMMPS (80 atoms): 204 s on 4 vCPUs (AMD EPYC).", "r²SCAN-D3 relaxation, 6 runs (79 to 81 atoms): 188 to 677 s each on 16 vCPUs (AMD EPYC, Intel Xeon).", "r²SCAN-D3 single point, 6 runs (79 to 81 atoms): 18 to 55 s each on 16 vCPUs (Intel Xeon).", "HSE06 single point, 6 runs (79 to 81 atoms): 104 to 221 s each on 16 vCPUs (AMD EPYC, Intel Xeon)."]}